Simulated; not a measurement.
{"series": "The size of Ga on a site of Al in crystals with a gap, at the charge 0", "what_changes": "the host", "about": "These values are gathered from the members' own records, and the series may have further members that aren't given here. A pair of members is compared in the methods that have both. The methods disagree on it if two put it in opposite orders, each by more than any stated margin, and it's otherwise too close to tell if one is within that margin. Signs are counted likewise. A percentage is null where the mean size is within the margin. Agreement between methods doesn't show that they're right.", "quantities": [{"quantity": "the relaxation volume, in Å³", "methods_and_checks": ["Plane-wave PAW DFT, from supercells' stresses, with each method on its own lattice. Against measurements, and as a share of their mean size, HSE06 missed the volumes of 12 dopants in Si, Ge, GaAs and diamond by 20% on average, the pressure shifts of 16 levels in Si, Ge, GaAs and InP by 19%, and the traceless dipoles of 6 defects in Si and diamond by 26%, with every clear sign right. Most of those levels' shifts are largely the band's own. No other host was checked, and so no oxide or nitride."], "members": [{"member": "wurtzite AlN", "HSE06": 2.0, "DD-r²SCAN": 1.9, "r²SCAN": 2.0}, {"member": "α-Al2O3", "HSE06": 2.9, "DD-r²SCAN": 2.7, "r²SCAN": 2.9, "HSEsol": 2.7}, {"member": "θ-Al2O3", "HSE06": 2.4, "DD-r²SCAN": 2.3, "r²SCAN": 2.3}], "agreement": {"margin": 0.7, "all methods": {"on_each_member's_sign": {"agree": 3, "disagree": 0}, "on_each_pair's_order": {"agree": 1, "disagree": 0, "too_close_to_tell": 2}}, "DD-r²SCAN against HSE06": {"on_each_member's_sign": {"agree": 3, "disagree": 0}, "on_each_pair's_order": {"agree": 1, "disagree": 0, "too_close_to_tell": 2}, "mean_difference": -0.133, "mean_absolute_difference_as_percent_of_the_mean_size": 5.5, "mean_absolute_difference_in_changes_between_members_as_percent_of_their_mean_size": null}, "r²SCAN against HSE06": {"on_each_member's_sign": {"agree": 3, "disagree": 0}, "on_each_pair's_order": {"agree": 1, "disagree": 0, "too_close_to_tell": 2}, "mean_difference": -0.0333, "mean_absolute_difference_as_percent_of_the_mean_size": 1.4, "mean_absolute_difference_in_changes_between_members_as_percent_of_their_mean_size": null}}}]}